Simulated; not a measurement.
{"series": "Selective deposition: MoOCl₄ [tetrachlorooxomolybdenum] on a layer of each inhibitor on bare Mo(110)", "what_changes": "the inhibitor", "about": "These values are gathered from the members' own records, and the series may have further members that aren't given here. A pair of members is compared in the methods that have both. The methods disagree on it if two put it in opposite orders, each by more than any stated margin, and it's otherwise too close to tell if one is within that margin. Signs are counted likewise. A percentage is null where the mean size is within the margin. Agreement between methods doesn't show that they're right.", "quantities": [{"quantity": "the whole precursor's adsorption energy on the full layer, in eV", "methods_and_checks": ["Plane-wave PAW DFT on slabs in the DFT code. Learned potentials proposed the structures, r²SCAN+rVV10 converged them, and any other method is a single point on those. Energies have no zero-point terms. Each member has the fastest of its searched reactions, by transition-state theory at 250 °C and 10 Pa, so the sort can change along the series. A product can fall back until its by-product leaves, or until a further step uses it up, which is assumed to take a second. An H atom that splits off an arriving molecule on a metal is assumed not to return. The layer is one packing in a small periodic cell, on an ideal slab, and a missing molecule repeats in every cell. A real layer has a range of gaps, and boundaries and dirt, and can spread aside to make room. A co-reactant can also change it, as by hydrolysing a silane's remaining ligands. So these numbers don't say whether a real film grows. No barrier in a layer has been checked against a measurement. Forty cases on layers were searched again, from another seed and with twice the effort. In r²SCAN+rVV10, 76 bound states moved by 0.06 eV on average (5% of the binding), and three were lower by 0.2 to 0.9 eV. 126 reactions' tops moved by 0.15 eV (13% of their mean distance from the gas's level): 12 were lower by 0.2 to 1.3 eV, and 14 higher by 0.2 to 1.0. So the fastest rate at 250 °C moved over a hundredfold on 17 of 75 faces. Both searches share their potentials and their rules for sites, and can miss the same path. These are calculated steps on ideal slabs, and no forecast of whether or where a film grows, even where the methods agree. A rule that we built on such steps called 22 of 50 published cases of selective deposition rightly (44%), where always saying “no selectivity” gets 25."], "members": [{"member": "AcOH [acetic acid]", "r²SCAN+rVV10": -2.14, "rev-vdW-DF2": -1.6, "optB88-vdW": -1.81}, {"member": "BuPO₃H₂ [butylphosphonic acid]", "note": "It's held by a transfer of charge, with no bond, and so this depends on its coverage.", "r²SCAN+rVV10": -1.95, "rev-vdW-DF2": -1.63, "optB88-vdW": -1.84}, {"member": "BuSH [butanethiol]", "note": "It binds more strongly beyond a barrier to its entry. It's held by a transfer of charge, with no bond, and so this depends on its coverage.", "r²SCAN+rVV10": -2.08, "rev-vdW-DF2": -1.63, "optB88-vdW": -1.83}, {"member": "EtOH [ethanol]", "note": "It's held by a transfer of charge, with no bond, and so this depends on its coverage.", "r²SCAN+rVV10": -2.88, "rev-vdW-DF2": -2.41, "optB88-vdW": -2.67}, {"member": "Hacac [acetylacetone (enol)]", "note": "It's held by a transfer of charge, with no bond, and so this depends on its coverage.", "r²SCAN+rVV10": -2.11, "rev-vdW-DF2": -1.69, "optB88-vdW": -1.93}, {"member": "Si(nPr)(OMe)₃ [trimethoxy(propyl)silane]", "r²SCAN+rVV10": -4.06, "rev-vdW-DF2": -3.48, "optB88-vdW": -3.38}, {"member": "SiMe₂(NMe₂)₂ [bis(dimethylamino)dimethylsilane]", "note": "It's held by a transfer of charge, with no bond, and so this depends on its coverage.", "r²SCAN+rVV10": -3.01, "rev-vdW-DF2": -2.53, "optB88-vdW": -2.8}, {"member": "SiMe₃(NMe₂) [(dimethylamino)trimethylsilane]", "r²SCAN+rVV10": -3.45, "rev-vdW-DF2": -2.92, "optB88-vdW": -3.08}, {"member": "aniline", "note": "It's held by a transfer of charge, with no bond, and so this depends on its coverage.", "r²SCAN+rVV10": -2.67, "rev-vdW-DF2": -2.23, "optB88-vdW": -2.47}, {"member": "butanal", "note": "It's held by a transfer of charge, with no bond, and so this depends on its coverage.", "r²SCAN+rVV10": -2.09, "rev-vdW-DF2": -1.66, "optB88-vdW": -1.91}, {"member": "hexyne [3-hexyne]", "note": "It's held by a transfer of charge, with no bond, and so this depends on its coverage.", "r²SCAN+rVV10": -1.95, "rev-vdW-DF2": -1.57, "optB88-vdW": -1.81}, {"member": "pyridine", "note": "It's held by a transfer of charge, with no bond, and so this depends on its coverage.", "r²SCAN+rVV10": -2.85, "rev-vdW-DF2": -2.4, "optB88-vdW": -2.68}], "agreement": {"margin": 0.1, "all methods": {"on_each_member's_sign": {"agree": 12, "disagree": 0}, "on_each_pair's_order": {"agree": 51, "disagree": 0, "too_close_to_tell": 15}}, "rev-vdW-DF2 against r²SCAN+rVV10": {"on_each_member's_sign": {"agree": 12, "disagree": 0}, "on_each_pair's_order": {"agree": 51, "disagree": 0, "too_close_to_tell": 15}, "mean_difference": 0.458, "mean_absolute_difference_as_percent_of_the_mean_size": 17.6, "mean_absolute_difference_in_changes_between_members_as_percent_of_their_mean_size": 10.8}, "optB88-vdW against r²SCAN+rVV10": {"on_each_member's_sign": {"agree": 12, "disagree": 0}, "on_each_pair's_order": {"agree": 51, "disagree": 0, "too_close_to_tell": 15}, "mean_difference": 0.252, "mean_absolute_difference_as_percent_of_the_mean_size": 9.7, "mean_absolute_difference_in_changes_between_members_as_percent_of_their_mean_size": 19.9}}}, {"quantity": "the energy of the fastest reaction's top on the full layer, from the reactants, in eV", "methods_and_checks": ["Plane-wave PAW DFT on slabs in the DFT code. Learned potentials proposed the structures, r²SCAN+rVV10 converged them, and any other method is a single point on those. Energies have no zero-point terms. Each member has the fastest of its searched reactions, by transition-state theory at 250 °C and 10 Pa, so the sort can change along the series. A product can fall back until its by-product leaves, or until a further step uses it up, which is assumed to take a second. An H atom that splits off an arriving molecule on a metal is assumed not to return. The layer is one packing in a small periodic cell, on an ideal slab, and a missing molecule repeats in every cell. A real layer has a range of gaps, and boundaries and dirt, and can spread aside to make room. A co-reactant can also change it, as by hydrolysing a silane's remaining ligands. So these numbers don't say whether a real film grows. No barrier in a layer has been checked against a measurement. Forty cases on layers were searched again, from another seed and with twice the effort. In r²SCAN+rVV10, 76 bound states moved by 0.06 eV on average (5% of the binding), and three were lower by 0.2 to 0.9 eV. 126 reactions' tops moved by 0.15 eV (13% of their mean distance from the gas's level): 12 were lower by 0.2 to 1.3 eV, and 14 higher by 0.2 to 1.0. So the fastest rate at 250 °C moved over a hundredfold on 17 of 75 faces. Both searches share their potentials and their rules for sites, and can miss the same path. These are calculated steps on ideal slabs, and no forecast of whether or where a film grows, even where the methods agree. A rule that we built on such steps called 22 of 50 published cases of selective deposition rightly (44%), where always saying “no selectivity” gets 25."], "members": [{"member": "AcOH [acetic acid]", "note": "MoOCl₄ → its products* (Mo–Cl parted). It's taken to have no barrier, which DFT didn't test."}, {"member": "BuPO₃H₂ [butylphosphonic acid]", "note": "[C₄H₉O₃P]H* + MoOCl₄ → [C₄H₉O₃P]MoOCl₃* + HCl, where the inhibitor's group is in square brackets. Its top is a constrained structure, and no saddle. The single point of the reaction's top lies 0.34 eV below the run that made its structure, so the two are probably in different electronic states.", "rev-vdW-DF2": 3.62, "optB88-vdW": 3.36}, {"member": "BuSH [butanethiol]", "note": "MoOCl₄ → MoCl₄* + O*. Its top is a constrained structure, and no saddle. Somewhere on its path inhibitors have moved across the face, with no barrier calculated for that.", "r²SCAN+rVV10": -0.94, "rev-vdW-DF2": -0.24, "optB88-vdW": -0.36}, {"member": "EtOH [ethanol]", "note": "MoOCl₄ → MoOCl₃* + Cl*. It's taken to have no barrier, which DFT didn't test. Its product has a MoOCl₃ with no bond to the face or the layer. Whether that would stay wasn't calculated. Somewhere on its path inhibitors have moved across the face, with no barrier calculated for that."}, {"member": "Hacac [acetylacetone (enol)]", "note": "MoOCl₄ → MoOCl₃* + Cl*. Its product has a MoOCl₃ with no bond to the face or the layer. Whether that would stay wasn't calculated.", "r²SCAN+rVV10": -1.04, "rev-vdW-DF2": -0.61, "optB88-vdW": -0.88}, {"member": "Si(nPr)(OMe)₃ [trimethoxy(propyl)silane]", "note": "MoOCl₄ → MoOCl₃* + Cl*. Somewhere on its path inhibitors have moved across the face, with no barrier calculated for that.", "r²SCAN+rVV10": -3.89, "rev-vdW-DF2": -3.33, "optB88-vdW": -3.26}, {"member": "SiMe₂(NMe₂)₂ [bis(dimethylamino)dimethylsilane]", "note": "MoOCl₄ → MoOCl₃* + Cl*. It's taken to have no barrier, which DFT didn't test. Its product has a MoOCl₃ with no bond to the face or the layer. Whether that would stay wasn't calculated. Somewhere on its path inhibitors have moved across the face, with no barrier calculated for that."}, {"member": "SiMe₃(NMe₂) [(dimethylamino)trimethylsilane]", "note": "MoOCl₄ → MoOCl₃* + Cl*. It's taken to have no barrier, which DFT didn't test. Somewhere on its path inhibitors have moved across the face, with no barrier calculated for that."}, {"member": "aniline", "note": "MoOCl₄ → MoCl₄* + O*. Its top is a constrained structure, and no saddle.", "r²SCAN+rVV10": -1.28, "rev-vdW-DF2": -0.56, "optB88-vdW": -0.78}, {"member": "butanal", "note": "MoOCl₄ → MoCl₄* + O*. Its product has a MoCl₄ with no bond to the face or the layer. Whether that would stay wasn't calculated. The single point of the reaction's top lies 1.01 eV below the run that made its structure, so the two are probably in different electronic states.", "r²SCAN+rVV10": -0.19, "rev-vdW-DF2": 0.63, "optB88-vdW": 0.25}, {"member": "hexyne [3-hexyne]", "note": "MoOCl₄ → MoOCl₃* + Cl*. It's taken to have no barrier, which DFT didn't test. Its product has a MoOCl₃ with no bond to the face or the layer. Whether that would stay wasn't calculated."}, {"member": "pyridine", "note": "MoOCl₄ → MoOCl₃* + Cl*. Its top is a constrained structure, and no saddle.", "r²SCAN+rVV10": -0.97, "rev-vdW-DF2": -0.32, "optB88-vdW": -0.39}]}, {"quantity": "the whole precursor's adsorption energy on the layer with one molecule missing, in eV", "methods_and_checks": ["Plane-wave PAW DFT on slabs in the DFT code. Learned potentials proposed the structures, r²SCAN+rVV10 converged them, and any other method is a single point on those. Energies have no zero-point terms. Each member has the fastest of its searched reactions, by transition-state theory at 250 °C and 10 Pa, so the sort can change along the series. A product can fall back until its by-product leaves, or until a further step uses it up, which is assumed to take a second. An H atom that splits off an arriving molecule on a metal is assumed not to return. The layer is one packing in a small periodic cell, on an ideal slab, and a missing molecule repeats in every cell. A real layer has a range of gaps, and boundaries and dirt, and can spread aside to make room. A co-reactant can also change it, as by hydrolysing a silane's remaining ligands. So these numbers don't say whether a real film grows. No barrier in a layer has been checked against a measurement. Forty cases on layers were searched again, from another seed and with twice the effort. In r²SCAN+rVV10, 76 bound states moved by 0.06 eV on average (5% of the binding), and three were lower by 0.2 to 0.9 eV. 126 reactions' tops moved by 0.15 eV (13% of their mean distance from the gas's level): 12 were lower by 0.2 to 1.3 eV, and 14 higher by 0.2 to 1.0. So the fastest rate at 250 °C moved over a hundredfold on 17 of 75 faces. Both searches share their potentials and their rules for sites, and can miss the same path. These are calculated steps on ideal slabs, and no forecast of whether or where a film grows, even where the methods agree. A rule that we built on such steps called 22 of 50 published cases of selective deposition rightly (44%), where always saying “no selectivity” gets 25."], "members": [{"member": "AcOH [acetic acid]", "r²SCAN+rVV10": -3.86, "rev-vdW-DF2": -3.05, "optB88-vdW": -3.2}, {"member": "BuPO₃H₂ [butylphosphonic acid]", "note": "It's held by a transfer of charge, with no bond, and so this depends on its coverage.", "r²SCAN+rVV10": -2.65, "rev-vdW-DF2": -2.18, "optB88-vdW": -2.47}, {"member": "BuSH [butanethiol]", "r²SCAN+rVV10": -5.02, "rev-vdW-DF2": -4.45, "optB88-vdW": -4.39}, {"member": "EtOH [ethanol]", "note": "It's held by a transfer of charge, with no bond, and so this depends on its coverage.", "r²SCAN+rVV10": -2.96, "rev-vdW-DF2": -2.43, "optB88-vdW": -2.72}, {"member": "Hacac [acetylacetone (enol)]", "r²SCAN+rVV10": -4.38, "rev-vdW-DF2": -3.35, "optB88-vdW": -3.58}, {"member": "Si(nPr)(OMe)₃ [trimethoxy(propyl)silane]", "r²SCAN+rVV10": -6.64, "rev-vdW-DF2": -6.0, "optB88-vdW": -6.04}, {"member": "SiMe₂(NMe₂)₂ [bis(dimethylamino)dimethylsilane]", "r²SCAN+rVV10": -6.62, "rev-vdW-DF2": -5.99, "optB88-vdW": -6.03}, {"member": "SiMe₃(NMe₂) [(dimethylamino)trimethylsilane]", "r²SCAN+rVV10": -7.22, "rev-vdW-DF2": -6.56, "optB88-vdW": -6.55}, {"member": "aniline", "r²SCAN+rVV10": -6.16, "rev-vdW-DF2": -5.55, "optB88-vdW": -5.56}, {"member": "butanal", "note": "It's held by a transfer of charge, with no bond, and so this depends on its coverage. ", "r²SCAN+rVV10": -1.94, "rev-vdW-DF2": -1.57, "optB88-vdW": -1.81}, {"member": "hexyne [3-hexyne]", "r²SCAN+rVV10": -4.83, "rev-vdW-DF2": -4.27, "optB88-vdW": -4.32}, {"member": "pyridine", "note": "No sound bound state of the whole precursor was found, but a pose reacted as DFT relaxed it."}], "agreement": {"margin": 0.1, "all methods": {"on_each_member's_sign": {"agree": 11, "disagree": 0}, "on_each_pair's_order": {"agree": 53, "disagree": 0, "too_close_to_tell": 2}}, "rev-vdW-DF2 against r²SCAN+rVV10": {"on_each_member's_sign": {"agree": 11, "disagree": 0}, "on_each_pair's_order": {"agree": 54, "disagree": 0, "too_close_to_tell": 1}, "mean_difference": 0.625, "mean_absolute_difference_as_percent_of_the_mean_size": 13.2, "mean_absolute_difference_in_changes_between_members_as_percent_of_their_mean_size": 9.0}, "optB88-vdW against r²SCAN+rVV10": {"on_each_member's_sign": {"agree": 11, "disagree": 0}, "on_each_pair's_order": {"agree": 53, "disagree": 0, "too_close_to_tell": 2}, "mean_difference": 0.51, "mean_absolute_difference_as_percent_of_the_mean_size": 10.7, "mean_absolute_difference_in_changes_between_members_as_percent_of_their_mean_size": 11.6}}}, {"quantity": "the energy of the fastest reaction's top on the layer with one molecule missing, from the reactants, in eV", "methods_and_checks": ["Plane-wave PAW DFT on slabs in the DFT code. Learned potentials proposed the structures, r²SCAN+rVV10 converged them, and any other method is a single point on those. Energies have no zero-point terms. Each member has the fastest of its searched reactions, by transition-state theory at 250 °C and 10 Pa, so the sort can change along the series. A product can fall back until its by-product leaves, or until a further step uses it up, which is assumed to take a second. An H atom that splits off an arriving molecule on a metal is assumed not to return. The layer is one packing in a small periodic cell, on an ideal slab, and a missing molecule repeats in every cell. A real layer has a range of gaps, and boundaries and dirt, and can spread aside to make room. A co-reactant can also change it, as by hydrolysing a silane's remaining ligands. So these numbers don't say whether a real film grows. No barrier in a layer has been checked against a measurement. Forty cases on layers were searched again, from another seed and with twice the effort. In r²SCAN+rVV10, 76 bound states moved by 0.06 eV on average (5% of the binding), and three were lower by 0.2 to 0.9 eV. 126 reactions' tops moved by 0.15 eV (13% of their mean distance from the gas's level): 12 were lower by 0.2 to 1.3 eV, and 14 higher by 0.2 to 1.0. So the fastest rate at 250 °C moved over a hundredfold on 17 of 75 faces. Both searches share their potentials and their rules for sites, and can miss the same path. These are calculated steps on ideal slabs, and no forecast of whether or where a film grows, even where the methods agree. A rule that we built on such steps called 22 of 50 published cases of selective deposition rightly (44%), where always saying “no selectivity” gets 25."], "members": [{"member": "AcOH [acetic acid]", "note": "MoOCl₄ → its products* (Mo–Cl parted). It's taken to have no barrier, which DFT didn't test."}, {"member": "BuPO₃H₂ [butylphosphonic acid]", "note": "MoOCl₄ → MoOCl₃* + Cl*. Its top is a constrained structure, and no saddle. Its product has a MoOCl₃ with no bond to the face or the layer. Whether that would stay wasn't calculated. Somewhere on its path inhibitors have moved across the face, with no barrier calculated for that.", "r²SCAN+rVV10": -1.04, "rev-vdW-DF2": -0.36, "optB88-vdW": -0.65}, {"member": "BuSH [butanethiol]", "note": "MoOCl₄ → MoOCl₃* + Cl*. Somewhere on its path inhibitors have moved across the face, with no barrier calculated for that.", "r²SCAN+rVV10": -4.88, "rev-vdW-DF2": -4.39, "optB88-vdW": -4.41}, {"member": "EtOH [ethanol]", "note": "MoOCl₄ → MoOCl₃* + Cl*, where the product has changes beyond this equation (1 more Cl parted from the Mo). It's taken to have no barrier, which DFT didn't test. Somewhere on its path inhibitors have moved across the face, with no barrier calculated for that. Somewhere on its path other bonds changed too, or an inhibitor was pushed up."}, {"member": "Hacac [acetylacetone (enol)]", "note": "No further reaction was searched, since in the learned potential the precursor reacts freely with the face itself. The products of scission of its Mo–Cl bond didn't keep their bonds as DFT relaxed them."}, {"member": "Si(nPr)(OMe)₃ [trimethoxy(propyl)silane]", "note": "MoOCl₄ → MoOCl₃* + Cl*. It's taken to have no barrier, which DFT didn't test."}, {"member": "SiMe₂(NMe₂)₂ [bis(dimethylamino)dimethylsilane]", "note": "MoOCl₄ → its products* (Mo–Cl parted). It's taken to have no barrier, which DFT didn't test."}, {"member": "SiMe₃(NMe₂) [(dimethylamino)trimethylsilane]", "note": "MoOCl₄ → MoOCl₃* + Cl*. It's taken to have no barrier, which DFT didn't test."}, {"member": "aniline", "note": "MoOCl₄ → its products* (Mo–O parted). It's taken to have no barrier, which DFT didn't test."}, {"member": "butanal", "note": "MoOCl₄ → its products* (Mo–O parted), between the inhibitors. Its top is a constrained structure, and no saddle. Somewhere on its path other bonds changed too, or an inhibitor was pushed up.", "r²SCAN+rVV10": -1.28, "rev-vdW-DF2": -0.78, "optB88-vdW": -1.07}, {"member": "hexyne [3-hexyne]", "note": "MoOCl₄ → MoOCl₃* + Cl*, where the product has changes beyond this equation (1 more Cl parted from the Mo). It's taken to have no barrier, which DFT didn't test. Somewhere on its path other bonds changed too, or an inhibitor was pushed up."}, {"member": "pyridine", "note": "MoOCl₄ → MoOCl₃* + Cl*. Its top is a constrained structure, and no saddle. Somewhere on its path inhibitors have moved across the face, with no barrier calculated for that.", "r²SCAN+rVV10": -3.97, "rev-vdW-DF2": -3.19, "optB88-vdW": -3.16}], "agreement": {"margin": 0.1, "all methods": {"on_each_member's_sign": {"agree": 4, "disagree": 0}, "on_each_pair's_order": {"agree": 6, "disagree": 0}}, "rev-vdW-DF2 against r²SCAN+rVV10": {"on_each_member's_sign": {"agree": 4, "disagree": 0}, "on_each_pair's_order": {"agree": 6, "disagree": 0}, "mean_difference": 0.613, "mean_absolute_difference_as_percent_of_the_mean_size": 21.9, "mean_absolute_difference_in_changes_between_members_as_percent_of_their_mean_size": 7.4}, "optB88-vdW against r²SCAN+rVV10": {"on_each_member's_sign": {"agree": 4, "disagree": 0}, "on_each_pair's_order": {"agree": 6, "disagree": 0}, "mean_difference": 0.47, "mean_absolute_difference_as_percent_of_the_mean_size": 16.8, "mean_absolute_difference_in_changes_between_members_as_percent_of_their_mean_size": 13.2}}}]}